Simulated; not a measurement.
{"series": "Adsorption of CF2 on monoclinic ZrO₂(001)", "what_changes": "how the surface is ended", "about": "These values are gathered from the members' own records, and the series may have further members that aren't given here. A pair of members is compared in the methods that have both. The methods disagree on it if two put it in opposite orders, each by more than any stated margin, and it's otherwise too close to tell if one is within that margin. Signs are counted likewise. A percentage is null where the mean size is within the margin. Agreement between methods doesn't show that they're right.", "quantities": [{"quantity": "adsorption energy, in eV", "methods_and_checks": ["Plane-wave PAW DFT, with one adsorbate in a periodic slab's cell. A learned potential proposed the poses, r²SCAN+rVV10 relaxed the best, and the other functionals took its lowest structure, which they relaxed again on metals and left as it was elsewhere, so another form may be lower in them. Each value is for the lowest structure found in which the adsorbate stays whole, counted from the clean slab and the free adsorbate, and is negative for binding. A member that reacted in every start, or in effect in its lowest structure, is missing. Reactions weren't searched for and no barrier was calculated, so a member with no remark on a lower product may be only metastable too. Members can also differ in their cell, as each one's coverage shows, and unlike surfaces in their slab's thickness and in how fully they're ended."], "members": [{"member": "bare monoclinic ZrO₂(001)", "note": "0.9 per nm²; C bonded to the surface's Zr at 2.23 Å, with 2 Zr–O bonds of the slab opened; counted from a metastable form of the clean slab; the search also met a lower product of a reaction, at -4.41 eV in r²SCAN+rVV10; its class is unchecked against measurements", "r²SCAN+rVV10": -1.05, "rev-vdW-DF2": -0.78, "RPBE-D3": -0.54, "HSE06-D3": -1.08, "ωB97M-V": -0.84}, {"member": "fluorinated monoclinic ZrO₂(001), with 7.5 bridging F per nm²", "note": "0.9 per nm²; C bonded to the surface's Zr at 2.24 Å; its class is unchecked against measurements", "r²SCAN+rVV10": -1.43, "rev-vdW-DF2": -1.18, "RPBE-D3": -0.75, "HSE06-D3": -1.28, "ωB97M-V": -1.21}, {"member": "hydroxylated monoclinic ZrO₂(001), with 7.5 bridging OH per nm²", "note": "0.9 per nm²; C bonded to the surface's Zr at 2.26 Å, hydrogen-bonded; the search also met a lower product of a reaction, at -2.93 eV in r²SCAN+rVV10; its class is unchecked against measurements", "r²SCAN+rVV10": -1.53, "rev-vdW-DF2": -1.33, "RPBE-D3": -0.93, "HSE06-D3": -1.52, "ωB97M-V": -1.33}], "agreement": {"margin": 0.05, "all methods": {"on_each_member's_sign": {"agree": 3, "disagree": 0}, "on_each_pair's_order": {"agree": 3, "disagree": 0}}, "rev-vdW-DF2 against r²SCAN+rVV10": {"on_each_member's_sign": {"agree": 3, "disagree": 0}, "on_each_pair's_order": {"agree": 3, "disagree": 0}, "mean_difference": 0.24, "mean_absolute_difference_as_percent_of_the_mean_size": 18.0, "mean_absolute_difference_in_changes_between_members_as_percent_of_their_mean_size": 14.6}, "RPBE-D3 against r²SCAN+rVV10": {"on_each_member's_sign": {"agree": 3, "disagree": 0}, "on_each_pair's_order": {"agree": 3, "disagree": 0}, "mean_difference": 0.597, "mean_absolute_difference_as_percent_of_the_mean_size": 44.6, "mean_absolute_difference_in_changes_between_members_as_percent_of_their_mean_size": 35.4}, "HSE06-D3 against r²SCAN+rVV10": {"on_each_member's_sign": {"agree": 3, "disagree": 0}, "on_each_pair's_order": {"agree": 3, "disagree": 0}, "mean_difference": 0.0433, "mean_absolute_difference_as_percent_of_the_mean_size": 4.7, "mean_absolute_difference_in_changes_between_members_as_percent_of_their_mean_size": 37.5}, "ωB97M-V against r²SCAN+rVV10": {"on_each_member's_sign": {"agree": 3, "disagree": 0}, "on_each_pair's_order": {"agree": 3, "disagree": 0}, "mean_difference": 0.21, "mean_absolute_difference_as_percent_of_the_mean_size": 15.7, "mean_absolute_difference_in_changes_between_members_as_percent_of_their_mean_size": 4.2}}}]}